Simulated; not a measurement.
{"material": "P-42₁m BaSe₃(001) on I-42m NiSi₃P₄(100)", "family": "junctions of semiconductors and insulators", "design": {"substrate": "NiSi3P4", "film": "BaSe3", "fit": 1}, "method": "One abrupt interface between two stoichiometric slabs in vacuum, at 0 K, with the film strained to the substrate. Indices are on the axes of each space group's standard setting. Each crystal was relaxed beforehand in r²SCAN+rVV10 in VASP. The learned potential PET-MAD ranked its faces and endings, and with D3 chose the arrangement, and but for magnetic metals and some other magnets set the film's thinning and inner displacements and each slab's far face, which DFT holds as they are. r²SCAN+rVV10 in our DFT code (PAW, 480 eV, dipole correction) relaxed up to 6 Å on each side of the interface, and the same atoms of each slab alone, for up to three pairs of endings. The values are those of the pair with the highest work of separation less the cost of its two cuts, which is the potential's less what the bare slabs gain in DFT. Band edges are those of the unstrained bulk crystals in HSE06, plus any spin–orbit shift from r²SCAN in VASP, lined up by the atoms' potentials in each slab's middle, and followed to the interface along any field there.", "check_against_measurements": {"summary": "The valence offsets were compared with published measurements on 103 pairs, whatever face was measured, and the conduction offsets on 40, many of them derived from measured gaps. They were 0.91 and 0.93 eV off (root mean square). Half of the valence offsets were within 0.38 eV, but 19 missed by over 1 eV, and the worst by 3.9 eV. Sorted afterwards, those with a face that is said to be made neutral by a partly filled plane, or with a warning of a field, did no better than predicting no change, and those with a gap of over 6 eV were about 1.2 eV off. The work and the dipole are unchecked. About a fifth of the library was added after this comparison: most of its magnets, ordered alloys and semimetals, every crystal of over 24 atoms, and those with Pr, Nd or a noble gas.", "properties": {"valence offset": {"bar": "missed, with a mean error in a change of 0.92 eV, against a bar of 0.35 and 1.76 for predicting no change", "least_change_taken_as_resolved": "0.95 eV"}, "conduction offset": {"bar": "missed, with a mean error in a change of 0.70 eV, against a bar of 0.35 and 1.42 for predicting no change", "least_change_taken_as_resolved": "0.95 eV"}}}, "warnings": ["Nothing tests how far the two crystals would react in time, or whether this interface could be grown. Other faces, endings or oxygen contents can give very different values."], "caution": "Some of these results are doubtful; see the notes after them.", "substrate": {"formula": "NiSi3P4", "space_group": "I-42m", "lattice_lengths_A": [5.155, 5.155, 10.338], "face": "(100)", "cells_in_the_ending": 1, "outer_planes_before_relaxing": "P₂, NiSi₃ at 1.3 Å, P₄ at 2.6 Å (the cut goes through a plane of P₄, and leaves it partly filled, with P₂)", "on_the_relaxed_bare_face": "each element's outermost atom lies at a depth of 0.0 Å for P, 1.2 Å for Si and 1.7 Å for Ni", "hse06_gap_eV": 0.91, "r2scan_rvv10_gap_without_spin_orbit_coupling_eV": 0.42, "spin_orbit_coupling_included": false, "bare_ionisation_energy_eV": 5.35, "bare_electron_affinity_eV": 4.43}, "film": {"formula": "BaSe3", "space_group": "P-42_1m", "lattice_lengths_A": [7.308, 7.308, 4.229], "face": "(001)", "cells_in_the_ending": 1, "outer_planes_before_relaxing": "Se₂, Se at 1.3 Å, Ba₂ at 2.1 Å, Se at 2.8 Å (the cut goes through a plane of Se₄, and leaves it partly filled, with Se₂)", "on_the_relaxed_bare_face": "each element's outermost atom lies at a depth of 0.0 Å for Se and 1.9 Å for Ba", "note": "The lattice lengths are the unstrained crystal's, and the bare levels the strained film's.", "hse06_gap_eV": 1.86, "r2scan_rvv10_gap_without_spin_orbit_coupling_eV": 1.33, "spin_orbit_coupling_included": true, "bare_ionisation_energy_eV": 6.42, "bare_electron_affinity_eV": 4.56}, "fit": "2 cells of BaSe₃(001) on 2 of NiSi₃P₄(100), with [110] along [010], in 106.6 Å² and 240 atoms; the film is strained by +0.0% and −0.2% in the plane and +0.3% along its normal", "values": {"valence_offset_eV": -1.23, "conduction_offset_eV": -0.28, "work_of_separation_J_per_m2": 1.24, "shortest_distance_across_A": 2.22, "interface_dipole_eV": -0.16, "alignment": "staggered (type II), with the lower conduction edge in BaSe₃ and the higher valence edge in NiSi₃P₄"}, "standard_errors": {"valence_offset_eV": 0.2, "conduction_offset_eV": 0.2, "interface_dipole_eV": 0.2}, "definitions": {"valence_offset_eV": "The film's valence edge less the substrate's.", "conduction_offset_eV": "The film's conduction edge less the substrate's.", "work_of_separation_J_per_m2": "The energy to part the interface into two relaxed slabs, with the film still strained.", "shortest_distance_across_A": "The shortest distance between an atom of the substrate and one of the film.", "interface_dipole_eV": "How far joining raises the film's levels against the substrate's, from where a common vacuum level puts them.", "standard_errors": "Rough allowances for tied endings, a field in a slab, charge in r²SCAN's bands or a semimetal's gap on the k-mesh. They aren't statistical, and leave out the method's own error."}, "search": ["the learned potential PET-MAD, with D3's dispersion, relaxed 32 placings of 2 pairs of endings, and has a work of separation of 1.27 J/m² for this one", "NiSi₃P₄ ends, before relaxing and in one cell of its face, in P₂, NiSi₃ at 1.3 Å, P₄ at 2.6 Å (the cut goes through a plane of P₄, and leaves it partly filled, with P₂)", "BaSe₃ ends, before relaxing and in one cell of its face, in Se₂, Se at 1.3 Å, Ba₂ at 2.1 Å, Se at 2.8 Å (the cut goes through a plane of Se₄, and leaves it partly filled, with Se₂)"], "other_endings": ["in the same DFT with NiSi₃P₄ ending in another arrangement of the same planes, which ranks 0.39 J/m² behind: valence offset −1.28 eV, conduction offset −0.34 eV, dipole −0.39 eV and work of separation 0.91 J/m², with a bare ionisation energy of 5.52 eV for NiSi₃P₄ and Se–Si nearest across (its joined cell's furthest atom, of Se, moved 2.51 Å; less sure, for charge in r²SCAN's own bands, states deep in a bare slab's gap, a rearranged joined cell and the start of a reaction or of mixing)"], "bonding": "shortest distance across 2.22 Å (Se–P, the film's atom first); contacts within 1.17 times their covalent radii and 0.7 Å of both atoms' shortest: Se–P 0.9 per nm² at 2.22 Å, Se–Si 3.8 per nm² at 2.25–2.29 Å, Se–Ni 3.8 per nm² at 2.31–2.43 Å, Ba–P 4.7 per nm² at 3.38–3.69 Å", "structure": {"cell_A": [[10.31, 0.0, 0.0], [0.0, 10.338, 0.0], [0.0, 0.0, 64.0]], "symbols": "P P Ni Si Si Si P P P P Ni Si Si Si P P P P Ni Si Si Si P P P P Ni Si Si Si P P P P Ni Si Si Si P P P P Ni Si Si Si P P P P Ni Si Si Si P P P P Ni Si Si Si P P P P Ni Si Si Si P P P P Ni Si Si Si P P P P Ni Si Si Si P P P P Ni Si Si Si P P P P Ni Si Si Si P P P P Ni Si Si Si P P P P Ni Si Si Si P P P P Ni Si Si Si P P P P Ni Si Si Si P P P P Ni Si Si Si P P Se Se Se Ba Ba Se Se Se Se Se Se Ba Ba Se Se Se Se Se Se Ba Ba Se Se Se Se Se Se Ba Ba Se Se Se Se Se Se Ba Ba Se Se Se Se Se Se Ba Ba Se Se Se Se Se Se Ba Ba Se Se Se Se Se Se Ba Ba Se Se Se Se Se Se Ba Ba Se Se Se Se Se Se Ba Ba Se Se Se Se Se Se Ba Ba Se Se Se Se Se Se Ba Ba Se Se Se", "substrate_atoms": 144, "positions_from_the_learned_potential_A": [[1.7, 4.58, 7.55], [3.3, 6.23, 7.61], [0.87, 9.7, 9.28], [5.1, 5.34, 8.88], [2.26, 7.88, 8.95], [2.79, 2.78, 8.6], [4.04, 9.04, 9.94], [1.3, 1.42, 9.84], [3.86, 3.98, 10.21], [1.31, 6.38, 10.36], [2.6, 5.13, 11.52], [2.55, 10.32, 11.12], [10.3, 2.53, 11.34], [0.03, 7.82, 11.44], [1.3, 3.88, 12.63], [3.84, 6.44, 12.65], [1.31, 9.17, 12.7], [3.87, 1.19, 12.65], [0.0, 0.0, 13.94], [0.0, 5.17, 13.94], [2.58, 7.75, 13.94], [2.58, 2.58, 13.94], [3.91, 9.11, 15.19], [1.25, 1.23, 15.19], [3.82, 3.94, 15.27], [1.33, 6.4, 15.27], [2.58, 5.17, 16.52], [2.58, 0.0, 16.52], [5.15, 2.58, 16.52], [0.0, 7.75, 16.52], [1.33, 3.94, 17.76], [3.82, 6.4, 17.76], [1.25, 9.11, 17.85], [3.91, 1.23, 17.85], [0.0, 0.0, 19.1], [5.15, 5.17, 19.1], [2.58, 7.75, 19.1], [2.58, 2.58, 19.1], [3.91, 9.11, 20.34], [1.25, 1.23, 20.34], [3.82, 3.94, 20.43], [1.33, 6.4, 20.43], [2.58, 5.17, 21.67], [2.58, 0.0, 21.67], [0.0, 2.58, 21.67], [0.0, 7.75, 21.67], [1.33, 3.94, 22.92], [3.82, 6.4, 22.92], [1.25, 9.11, 23.01], [3.91, 1.23, 23.01], [0.0, 0.0, 24.25], [0.0, 5.17, 24.25], [2.58, 7.75, 24.25], [2.58, 2.58, 24.25], [3.88, 9.14, 25.49], [1.25, 1.22, 25.5], [3.8, 3.93, 25.57], [1.35, 6.41, 25.57], [2.57, 5.17, 26.81], [2.56, 10.34, 26.9], [0.01, 2.57, 26.84], [0.04, 7.81, 26.8], [1.26, 3.99, 28.06], [3.83, 6.43, 28.03], [1.24, 9.09, 28.25], [3.88, 1.25, 28.24], [10.3, 0.02, 29.42], [10.25, 5.28, 29.4], [2.54, 7.65, 29.51], [2.5, 2.68, 29.44], [3.7, 4.24, 30.57], [1.21, 6.41, 30.79], [6.86, 4.58, 7.55], [8.45, 6.23, 7.61], [6.03, 9.7, 9.28], [10.25, 5.34, 8.88], [7.42, 7.88, 8.95], [7.95, 2.78, 8.6], [9.19, 9.04, 9.94], [6.45, 1.42, 9.84], [9.02, 3.98, 10.21], [6.46, 6.38, 10.36], [7.76, 5.13, 11.52], [7.71, 10.32, 11.12], [5.15, 2.53, 11.34], [5.18, 7.82, 11.44], [6.46, 3.88, 12.63], [8.99, 6.44, 12.65], [6.47, 9.17, 12.7], [9.02, 1.19, 12.65], [5.15, 0.0, 13.94], [5.15, 5.17, 13.94], [7.73, 7.75, 13.94], [7.73, 2.58, 13.94], [9.06, 9.11, 15.19], [6.4, 1.23, 15.19], [8.98, 3.94, 15.27], [6.49, 6.4, 15.27], [7.73, 5.17, 16.52], [7.73, 0.0, 16.52], [10.31, 2.58, 16.52], [5.15, 7.75, 16.52], [6.49, 3.94, 17.76], [8.98, 6.4, 17.76], [6.4, 9.11, 17.85], [9.06, 1.23, 17.85], [5.15, 0.0, 19.1], [10.31, 5.17, 19.1], [7.73, 7.75, 19.1], [7.73, 2.58, 19.1], [9.06, 9.11, 20.34], [6.4, 1.23, 20.34], [8.98, 3.94, 20.43], [6.49, 6.4, 20.43], [7.73, 5.17, 21.67], [7.73, 0.0, 21.67], [5.15, 2.58, 21.67], [5.15, 7.75, 21.67], [6.49, 3.94, 22.92], [8.98, 6.4, 22.92], [6.4, 9.11, 23.01], [9.06, 1.23, 23.01], [5.15, 0.0, 24.25], [5.15, 5.17, 24.25], [7.73, 7.75, 24.25], [7.73, 2.58, 24.25], [9.05, 9.14, 25.5], [6.41, 1.2, 25.5], [9.0, 3.91, 25.56], [6.46, 6.43, 25.56], [7.73, 5.17, 26.7], [7.73, 0.01, 26.91], [5.09, 2.52, 26.79], [5.12, 7.79, 26.81], [6.46, 3.91, 27.86], [9.01, 6.41, 27.89], [6.36, 9.07, 28.2], [9.07, 1.28, 28.24], [5.13, 10.32, 29.42], [5.24, 5.16, 29.25], [7.82, 7.67, 29.32], [7.58, 2.66, 29.37], [8.52, 4.36, 30.62], [6.88, 6.01, 30.6], [1.32, 2.09, 56.45], [6.47, 0.78, 56.45], [1.32, 4.02, 55.07], [9.05, 6.61, 54.52], [9.04, 1.44, 54.53], [6.48, 4.03, 53.67], [8.5, 4.02, 52.43], [9.61, 9.19, 52.43], [1.32, 2.01, 52.28], [6.48, 0.86, 52.28], [1.33, 4.02, 50.99], [9.06, 6.61, 50.23], [9.06, 1.44, 50.23], [6.48, 4.02, 49.48], [8.49, 4.01, 48.17], [9.63, 9.2, 48.17], [1.32, 2.02, 48.05], [6.49, 0.86, 48.05], [1.33, 4.02, 46.75], [9.06, 6.61, 45.99], [9.06, 1.44, 45.99], [6.48, 4.02, 45.24], [8.49, 4.01, 43.93], [9.63, 9.2, 43.93], [1.32, 2.02, 43.81], [6.49, 0.86, 43.81], [1.33, 4.02, 42.5], [9.06, 6.61, 41.75], [9.06, 1.44, 41.75], [6.48, 4.02, 40.99], [8.49, 4.01, 39.69], [9.63, 9.2, 39.68], [1.32, 2.02, 39.57], [6.49, 0.86, 39.57], [1.33, 4.02, 38.26], [9.06, 6.61, 37.51], [9.06, 1.44, 37.5], [6.47, 4.05, 36.86], [8.4, 4.05, 35.42], [9.84, 9.26, 35.36], [1.29, 2.07, 35.22], [6.44, 0.88, 35.12], [1.2, 4.08, 33.96], [9.05, 6.67, 33.19], [8.96, 1.64, 33.1], [6.59, 1.23, 30.78], [1.26, 1.49, 30.89], [8.95, 8.94, 30.75], [6.47, 7.26, 56.45], [1.31, 5.95, 56.45], [6.48, 9.19, 55.07], [3.89, 1.44, 54.52], [3.89, 6.61, 54.53], [1.32, 9.2, 53.67], [3.35, 9.19, 52.43], [4.45, 4.02, 52.43], [6.48, 7.18, 52.28], [1.32, 6.03, 52.28], [6.48, 9.19, 50.99], [3.9, 1.44, 50.23], [3.9, 6.6, 50.23], [1.33, 9.19, 49.48], [3.33, 9.18, 48.17], [4.48, 4.03, 48.17], [6.47, 7.19, 48.05], [1.34, 6.03, 48.05], [6.48, 9.19, 46.75], [3.9, 1.44, 45.99], [3.9, 6.6, 45.99], [1.33, 9.19, 45.24], [3.33, 9.18, 43.93], [4.48, 4.03, 43.93], [6.47, 7.19, 43.81], [1.34, 6.03, 43.81], [6.48, 9.19, 42.5], [3.9, 1.44, 41.75], [3.9, 6.6, 41.75], [1.33, 9.19, 40.99], [3.33, 9.18, 39.69], [4.48, 4.03, 39.68], [6.47, 7.19, 39.57], [1.34, 6.03, 39.57], [6.48, 9.19, 38.26], [3.9, 1.44, 37.51], [3.9, 6.6, 37.5], [1.46, 9.18, 37.06], [3.31, 9.12, 35.62], [4.46, 4.01, 35.61], [6.44, 7.19, 35.14], [1.23, 6.04, 35.3], [6.42, 9.2, 33.86], [3.58, 0.83, 33.13], [3.71, 6.46, 33.26], [0.64, 9.3, 33.32], [3.98, 8.76, 30.87], [4.86, 3.63, 32.33]], "relaxed_positions_A": [[1.7, 4.58, 7.55], [3.3, 6.23, 7.61], [0.87, 9.7, 9.28], [5.1, 5.34, 8.88], [2.26, 7.88, 8.95], [2.79, 2.78, 8.6], [4.04, 9.04, 9.94], [1.3, 1.42, 9.84], [3.86, 3.98, 10.21], [1.31, 6.38, 10.36], [2.6, 5.13, 11.52], [2.55, 10.32, 11.12], [10.3, 2.53, 11.34], [0.03, 7.82, 11.44], [1.3, 3.88, 12.63], [3.84, 6.44, 12.65], [1.31, 9.17, 12.7], [3.87, 1.19, 12.65], [0.0, 0.0, 13.94], [0.0, 5.17, 13.94], [2.58, 7.75, 13.94], [2.58, 2.58, 13.94], [3.91, 9.11, 15.19], [1.25, 1.23, 15.19], [3.82, 3.94, 15.27], [1.33, 6.4, 15.27], [2.58, 5.17, 16.52], [2.58, 0.0, 16.52], [5.15, 2.58, 16.52], [0.0, 7.75, 16.52], [1.33, 3.94, 17.76], [3.82, 6.4, 17.76], [1.25, 9.11, 17.85], [3.91, 1.23, 17.85], [0.0, 0.0, 19.1], [5.15, 5.17, 19.1], [2.58, 7.75, 19.1], [2.58, 2.58, 19.1], [3.91, 9.11, 20.34], [1.25, 1.23, 20.34], [3.82, 3.94, 20.43], [1.33, 6.4, 20.43], [2.58, 5.17, 21.67], [2.58, 0.0, 21.67], [0.0, 2.58, 21.67], [0.0, 7.75, 21.67], [1.33, 3.94, 22.92], [3.82, 6.4, 22.92], [1.25, 9.11, 23.01], [3.91, 1.23, 23.01], [0.0, 0.0, 24.25], [0.0, 5.17, 24.25], [2.58, 7.75, 24.25], [2.58, 2.58, 24.25], [3.89, 9.14, 25.5], [1.25, 1.22, 25.52], [3.79, 3.95, 25.59], [1.35, 6.41, 25.59], [2.56, 5.17, 26.84], [2.57, 10.34, 26.9], [-0.01, 2.58, 26.84], [0.04, 7.82, 26.81], [1.26, 3.98, 28.09], [3.83, 6.44, 28.05], [1.23, 9.13, 28.25], [3.89, 1.23, 28.26], [10.31, 0.02, 29.48], [10.25, 5.27, 29.43], [2.53, 7.68, 29.5], [2.51, 2.66, 29.45], [3.7, 4.24, 30.65], [1.2, 6.44, 30.81], [6.86, 4.58, 7.55], [8.45, 6.23, 7.61], [6.03, 9.7, 9.28], [10.25, 5.34, 8.88], [7.42, 7.88, 8.95], [7.95, 2.78, 8.6], [9.19, 9.04, 9.94], [6.45, 1.42, 9.84], [9.02, 3.98, 10.21], [6.46, 6.38, 10.36], [7.76, 5.13, 11.52], [7.71, 10.32, 11.12], [5.15, 2.53, 11.34], [5.18, 7.82, 11.44], [6.46, 3.88, 12.63], [8.99, 6.44, 12.65], [6.47, 9.17, 12.7], [9.02, 1.19, 12.65], [5.15, 0.0, 13.94], [5.15, 5.17, 13.94], [7.73, 7.75, 13.94], [7.73, 2.58, 13.94], [9.06, 9.11, 15.19], [6.4, 1.23, 15.19], [8.98, 3.94, 15.27], [6.49, 6.4, 15.27], [7.73, 5.17, 16.52], [7.73, 0.0, 16.52], [10.31, 2.58, 16.52], [5.15, 7.75, 16.52], [6.49, 3.94, 17.76], [8.98, 6.4, 17.76], [6.4, 9.11, 17.85], [9.06, 1.23, 17.85], [5.15, 0.0, 19.1], [10.31, 5.17, 19.1], [7.73, 7.75, 19.1], [7.73, 2.58, 19.1], [9.06, 9.11, 20.34], [6.4, 1.23, 20.34], [8.98, 3.94, 20.43], [6.49, 6.4, 20.43], [7.73, 5.17, 21.67], [7.73, 0.0, 21.67], [5.15, 2.58, 21.67], [5.15, 7.75, 21.67], [6.49, 3.94, 22.92], [8.98, 6.4, 22.92], [6.4, 9.11, 23.01], [9.06, 1.23, 23.01], [5.15, 0.0, 24.25], [5.15, 5.17, 24.25], [7.73, 7.75, 24.25], [7.73, 2.58, 24.25], [9.05, 9.14, 25.51], [6.4, 1.2, 25.51], [8.98, 3.92, 25.57], [6.47, 6.41, 25.58], [7.73, 5.16, 26.76], [7.73, 0.01, 26.92], [5.09, 2.53, 26.8], [5.13, 7.79, 26.81], [6.44, 3.9, 27.93], [9.01, 6.42, 27.93], [6.34, 9.09, 28.21], [9.09, 1.27, 28.26], [5.15, 10.34, 29.48], [5.21, 5.18, 29.3], [7.81, 7.68, 29.34], [7.58, 2.63, 29.4], [8.5, 4.37, 30.66], [6.88, 6.02, 30.65], [1.39, 2.05, 56.43], [6.54, 0.74, 56.43], [1.4, 3.98, 55.05], [9.12, 6.58, 54.49], [9.12, 1.4, 54.5], [6.55, 3.99, 53.64], [8.58, 3.99, 52.4], [9.68, 9.16, 52.4], [1.39, 1.98, 52.25], [6.55, 0.83, 52.25], [1.4, 3.99, 50.96], [9.13, 6.57, 50.21], [9.13, 1.4, 50.21], [6.55, 3.99, 49.45], [8.56, 3.97, 48.15], [9.71, 9.17, 48.14], [1.39, 1.98, 48.03], [6.56, 0.82, 48.03], [1.4, 3.99, 46.72], [9.13, 6.57, 45.96], [9.13, 1.4, 45.96], [6.55, 3.99, 45.21], [8.56, 3.97, 43.9], [9.71, 9.17, 43.9], [1.39, 1.98, 43.78], [6.56, 0.82, 43.78], [1.4, 3.99, 42.48], [9.13, 6.57, 41.72], [9.13, 1.4, 41.72], [6.55, 3.99, 40.97], [8.56, 3.97, 39.66], [9.71, 9.17, 39.66], [1.39, 1.98, 39.54], [6.56, 0.82, 39.54], [1.4, 3.99, 38.24], [9.13, 6.57, 37.48], [9.13, 1.4, 37.48], [6.53, 4.01, 36.88], [8.45, 4.01, 35.44], [9.89, 9.21, 35.34], [1.36, 2.03, 35.25], [6.52, 0.83, 35.16], [1.29, 4.02, 33.95], [9.1, 6.61, 33.17], [9.03, 1.6, 33.04], [6.65, 1.11, 30.83], [1.3, 1.47, 30.94], [8.97, 8.97, 30.8], [6.54, 7.22, 56.43], [1.39, 5.91, 56.43], [6.55, 9.15, 55.05], [3.96, 1.41, 54.49], [3.96, 6.57, 54.5], [1.4, 9.16, 53.64], [3.42, 9.16, 52.4], [4.53, 3.99, 52.4], [6.55, 7.14, 52.25], [1.39, 6.0, 52.25], [6.56, 9.15, 50.96], [3.98, 1.4, 50.21], [3.97, 6.57, 50.21], [1.4, 9.16, 49.45], [3.4, 9.14, 48.15], [4.55, 4.0, 48.14], [6.54, 7.15, 48.03], [1.41, 5.99, 48.03], [6.56, 9.15, 46.72], [3.98, 1.4, 45.96], [3.97, 6.57, 45.96], [1.4, 9.16, 45.21], [3.4, 9.14, 43.9], [4.55, 4.0, 43.9], [6.54, 7.15, 43.78], [1.41, 5.99, 43.78], [6.56, 9.15, 42.48], [3.98, 1.4, 41.72], [3.97, 6.57, 41.72], [1.4, 9.16, 40.97], [3.4, 9.14, 39.66], [4.55, 4.0, 39.66], [6.54, 7.15, 39.54], [1.41, 5.99, 39.54], [6.56, 9.15, 38.24], [3.98, 1.4, 37.48], [3.97, 6.57, 37.48], [1.53, 9.15, 37.04], [3.36, 9.09, 35.6], [4.54, 3.98, 35.61], [6.49, 7.15, 35.18], [1.31, 5.97, 35.32], [6.51, 9.15, 33.89], [3.68, 0.82, 33.07], [3.77, 6.42, 33.2], [0.72, 9.22, 33.34], [3.97, 8.76, 30.89], [5.01, 3.59, 32.33]], "largest_force_eV_per_A": 0.05}, "notes_on_the_results": {"known_limit": "Our DFT code often warns that a k-mesh, which is shifted off Γ, lacks the crystal's symmetry. For 107 bulk crystals with that warning, the HSE06 gaps were within 0.1 eV of VASP's. Its effect on the slabs is untested. ", "warnings": ["Alone, the slab of NiSi₃P₄ has states deep in its gap, as a face that isn't fully reconstructed does. Its bare levels, the dipole and the work may therefore be far from a real surface's, and so may the line-up where the crystals hardly bond.", "BaSe₃'s bare levels, and so the dipole, are those of its partly filled plane, and may be far from a real surface's. So may the line-up, where the crystals hardly bond.", "In r²SCAN's narrower gaps the two crystals' bands overlap, so charge that passes between them may make the offsets too small.", "The joined cell has rearranged, moving an atom of Se in BaSe₃ by 4.0 Å, and another search could end elsewhere.", "The crystals have begun to react or mix, and the values include that. These atoms have lost at least half of their shortest bonds to their own crystal, and are bonded to the other: 4 Se of BaSe₃ (from Se to Si) and 1 Se of BaSe₃ (from Se to P).", "Alone, the slab of NiSi₃P₄ has rearranged, moving an atom of Si by 1.3 Å. Its bare levels are that slab's, and the work is measured against it."]}, "run_times": ["structure search with the learned potential PET-MAD and D3 (240 atoms): 1,248 s on 16 vCPUs (AMD EPYC).", "r²SCAN+rVV10 potentials and edges of a bulk crystal in our DFT code, 2 runs (8 atoms): 6 to 7 s each on 16 vCPUs (AMD EPYC, Intel Xeon).", "HSE06 band edges of a bulk crystal in our DFT code, 2 runs (8 atoms): 8 to 23 s each on 16 vCPUs (AMD EPYC).", "r²SCAN+rVV10 relaxation of a slab in our DFT code, 5 runs (96 to 240 atoms): 82 to 893 s each on 16 vCPUs (AMD EPYC).", "r²SCAN+rVV10 single point of a slab in our DFT code, 5 runs (96 to 240 atoms): 59 to 468 s each on 16 vCPUs (Intel Xeon)."]}